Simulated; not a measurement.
{"formula": "Sc2Pt3In5", "space_group": "Cmc2_1", "property": "orbital make-up of the electronic states", "method": {"name": "r²SCAN, with Löwdin's projections of the states", "program": "our DFT code", "known_error": "In our tests on 61 crystals, our DFT code and VASP agreed within 0.05 eV on a centre and 1 point on a share nine times in ten, but another choice of orbitals often changes a share by 10 to 60% of itself, and typically moves a centre by 0.1 eV, or by 0.3 for an early metal's d and 0.7 for a metal's p."}, "notes": ["Our DFT code projects the states on free atoms' orbitals, made orthogonal by Löwdin's method, and our own script averages over energy, so counts and shares are approximate.", "A shell's centre is the mean energy of the middle 80% of its filled states, over all its element's atoms, and its marks are the means around their 10% and 90% points. Its count includes its share of the bonds, so a formally empty shell has one too.", "Energies are from the Fermi level, and states are counted down to −12 eV, or −17 for Sc 3d, In 5s and In 5p. A shell may have gaps between its marks, so its centre is a mean and needn't be a level. Weight in a distant band can pull a mark far out, and the centre too.", "Densities of states are of both spins, and are converged to about 5%, except beside narrow peaks and in dips. Those at the Fermi level are averaged over about 0.1 eV, so beside a steep edge they take in its tail.", "The rest of the states lies in shells that aren't named, such as most elements' outer s, or in no orbital, as between the atoms. Most metals' empty p shells aren't projected on, so their neighbours' counts and shares take in part of that weight.", "The d shell of Sc is wide enough to take in part of the neighbours' states, so its weight in the filled states and at the Fermi level can be too high.", "These states are calculated without spin–orbit coupling, which would split In 5p and Pt 5d."], "caution": "The crystal's structure or ground state is in some doubt; see the notes after the results.", "values": {"filled_shells": {"Sc 3d": {"electrons_per_atom": 1.7, "centre_eV": -2.01, "lower_mark_eV": -5.4, "upper_mark_eV": -0.2}, "Pt 5d": {"electrons_per_atom": 9.0, "centre_eV": -3.54, "lower_mark_eV": -4.9, "upper_mark_eV": -2.2}, "In 5s": {"electrons_per_atom": 1.1, "centre_eV": -6.08, "lower_mark_eV": -8.9, "upper_mark_eV": -1.7}, "In 5p": {"electrons_per_atom": 2.2, "centre_eV": -3.42, "lower_mark_eV": -7.4, "upper_mark_eV": -0.5}}, "states_at_the_fermi_level_per_eV_per_atom": 0.52, "mean_states_per_eV_per_atom_in_ranges_from_the_fermi_level": {"−1.5 to 0 eV": 0.49, "−0.3 to 0 eV": 0.58, "0 to 0.3 eV": 0.43, "0 to 1.5 eV": 0.53}, "shares_at_the_fermi_level_percent": {"In 5p": 38, "Sc 3d": 36, "Pt 5d": 13, "In 5s": 5, "the rest": 7}, "states_at_the_fermi_level_per_eV_per_atom_of_its_element": {"Sc 3d": 0.93, "Pt 5d": 0.23, "In 5s": 0.056, "In 5p": 0.4}}, "structure": {"cell": {"a": 4.34, "b": 26.329, "c": 7.179}, "sites": [["Sc", "4a", 0, 0.0256, 0], ["Sc", "4a", 0, 0.322, 0.139], ["Pt", "4a", 0, 0.1127, 0.7736], ["Pt", "4a", 0, 0.2726, 0.6373], ["Pt", "4a", 0, 0.4586, 0.7728], ["In", "4a", 0, 0.0951, 0.3886], ["In", "4a", 0, 0.2048, 0.3493], ["In", "4a", 0, 0.2073, 0.9257], ["In", "4a", 0, 0.3774, 0.5389], ["In", "4a", 0, 0.4456, 0.1622]], "relaxed_in": "r²SCAN", "starting_structure": "a guess, made by putting other elements into a known structure and scaling its cell"}, "ground_state": {"method": "r²SCAN", "program": "our DFT code", "energy_above_hull_meV_per_atom": 72, "magnetic_order": "none"}, "notes_on_the_results": {"notes": ["Within 1.5 eV of the Fermi level the density of states, per eV and atom and averaged over about 0.1 eV, is highest (0.99) at +1.30 eV. Within 1.5 eV of the Fermi level it is lowest (0.38) at +0.25 eV.", "The remaining notes are on the crystal's structure and ground state.", "The crystal's relaxation moved far from the starting structure."]}, "run_times": {"this_property": ["Our DFT code, r²SCAN single point with density of states (20 atoms, 320 k-points, 2,025-point k-mesh for the density of states): 7.4 min on 16 vCPUs (Intel Xeon)."]}}